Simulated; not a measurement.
{"property": "local vibrational modes of a defect", "host": "rutile SnO₂", "formula": "SnO2", "defect": "Ga on a site of Sn paired with N on a site of O", "symbol": "Ga_Sn–N_O", "charge": "+4", "space_group_of_the_host": "P4_2/mnm", "series": ["Local modes of N on a site of O paired with another defect, in rutile SnO₂", "Local modes of Ga_Sn–N_O in rutile SnO₂, by charge", "Local modes of Ga_Sn–N_O(+4) across hosts"], "method": "Every value is calculated by DFT, and not measured, in the plane-wave PAW program VASP 6.6.1, and is in the meta-GGA r²SCAN unless it's under another method's name. The cell has 72 sites, on the lattice of r²SCAN in our DFT code, with one mean-value k-point, a cutoff of 500 eV and the PAW files Ga_d_GW, N_GW_new, O_GW_new and Sn_d. Its charge has a uniform background, and its forces no correction for that. Each run began with a rough one in PBEsol, from neutral atoms, whose mismatch in charge can set off a BRMIX warning there. The form and spin that it starts from were the lowest at this charge in HSE06, in a search of many sites, shapes and spins in our DFT code, on an earlier build, in which this charge is stable for some Fermi levels. That leaves out states whose carrier spreads into the host's bands. Such a search misses a lower form in about 4% of cases. r²SCAN relaxed that start, and moved the light atom (N#1) by ±0.02 Å along three axes. The other force constants began as the perfect supercell's in r²SCAN, with guessed springs for new bonds. Those that a local mode needs were then calculated, by further moves along it, until at least 95% of it lay along calculated moves. That analysis is by our own code. To compare methods, the screened hybrid HSE06 and the GGAs PBEsol and RPBE were each set to relax the defect in that cell, and to move it there along the highest of those modes, up to three (only the highest of a degenerate set), allowing for a small change in their shape. All keep that one lattice. Each method's own would change its values. There is no dispersion term, spin–orbit coupling, temperature or zero-point expansion of the lattice.", "lab_check": "For modes of heavier atoms, r²SCAN passed a check against 45 measured lines in semiconductors, with none in an oxide. It found no mode for one. Its harmonic values of the rest were 2.0% off on average and 9% at worst, and its changes between defects in one host were 8% off, with the right sign in 269 of the 270 that were over 3%. HSE06 was about 2% off, and PBEsol and RPBE 3 to 4% too low. Over both H and heavier atoms, 45 isotope shifts were 4.6% off. Most of the measured lines were read in abstracts, reviews and tables, and no mode in a gap of the host's bands was among them.", "known_error": "In 95 defects in oxides, nitrides and other crystals with wide gaps, a cell of about twice this size changed local modes by 0.5% on average and 2.6% at most, but for one that relaxed otherwise. A 2×2×2 k-mesh changed those of about 120 defects by 0.2% on average and 3% at most. Harder PAW files at 950 eV changed 115 defects' modes by 0.5% on average and 7% at most. Moving every atom changed three defects' by at most 0.2%. A mode near a band's edge can count as local in one cell and not in another, and one can be missed if it's weakly localised, above all in a gap, or if it lies mostly on a displaced neighbour. Under 1,000 cm⁻¹ HSE06's values, which come from its forces, are now and then rough. ", "definitions": "A local mode here lies outside the perfect crystal's phonon bands (over 1% above their top, or in a gap and 2.5% clear of them), and has at least 30% of its kinetic energy on the light atoms and their neighbours. The defect's other atoms may have modes of their own, which are given apart, and only where they were calculated and lie over 2% above the bands. The point group is that of the atoms within about 3 Å of the defect, to 0.05 Å. Modes that it makes degenerate are given as one, at their mean, since the cell's shape and its k-points can split them, and can lower the point group too. Wavenumbers are harmonic unless they're called anharmonic, and are for each element's commonest isotope. Whether a mode shows in infrared absorption or Raman scattering isn't calculated. A light atom's force constants and own wavenumbers are with every other atom held, along its three principal axes, and aren't lines of a spectrum. Its quartiles are those of the wavenumbers among which its kinetic energy along that axis is shared once all atoms move. Inside the host's bands these are rough, since they rest mostly on the perfect crystal's force constants, and are no sharp lines. A small v is a vacancy.", "notes": ["The perfect host's force constants were calculated with the PAW file Sn_d_GW in place of Sn_d."], "structure_in_r²SCAN": {"shape": "One N lies between the sites, with 2 O at 1.26 to 1.27 Å. One Ga lies between the sites, with 4 O at 1.79 to 1.95 Å. A 3-fold site of O is empty, 1.96 Å from the N and 3.11 Å from the Ga. A 6-fold site of Sn is empty, 1.30 Å from the N and 1.52 Å from the Ga. The two empty sites are 2.07 Å apart. Those two atoms are 2.81 Å apart.", "point_group": "C1", "atoms_Å": {"N#1": "0.000 0.000 0.000", "O#2": "1.253 0.143 0.014", "O#3": "-0.504 -0.129 -1.161", "Ga#4": "0.328 -2.788 0.167", "O#5": "-1.377 -2.633 3.286", "O#6": "-1.354 -2.653 -2.974", "O#7": "-1.458 -2.706 0.173"}, "largest_force_left_eV/Å": 0.009}, "electrons_in_r²SCAN": {"net_spin_μB": 0, "least_gap_within_one_spin_at_the_k_point_eV": 2.25, "energies_of_other_net_spins_above_it_unrelaxed_eV": {"2 μB": 2.04}}, "top_of_the_host's_phonon_bands_in_r²SCAN": "774 cm⁻¹, from the force constants of a perfect cell of 120 sites. Those lack the long-range field of the longest longitudinal optical waves, which may lie higher, or in a gap. Without that field a gap among the optical bands can also close, and a mode in it then isn't listed.", "local_modes": [{"r²SCAN_wavenumber_cm⁻¹": 1273, "degeneracy": 1, "lies": "64% above the host's phonon bands", "shares_of_its_kinetic_energy": {"N#1": 0.51, "O#2": 0.33, "O#3": 0.16}, "moves_for_a_longest_of_1": {"N#1": "-0.72 -0.06 0.70", "O#2": "0.73 0.09 -0.12", "O#3": "-0.09 -0.06 -0.51"}, "changes_of_bonds_with_those_moves": {"N#1–O#2": 1.44, "N#1–O#3": 0.86}, "direction_of_N#1's_move": "46° from the c axis", "isotopes_in_r²SCAN": [{"change": "¹⁵N in place of ¹⁴N at N#1", "wavenumber_cm⁻¹": 1251, "shift_cm⁻¹": -21.6}, {"change": "¹⁸O in place of ¹⁶O at O#2", "wavenumber_cm⁻¹": 1251, "shift_cm⁻¹": -21.8}], "by_method_cm⁻¹": {"r²SCAN": 1273, "HSE06": 1373, "PBEsol": 1239, "RPBE": 1226}, "methods'_range_as_%_of_their_mean": 11.5}, {"r²SCAN_wavenumber_cm⁻¹": 1159, "degeneracy": 1, "lies": "50% above the host's phonon bands", "motion": "N#1 moves to and fro between O#2 and O#3, lengthening one distance as it shortens the other: an asymmetric stretch.", "shares_of_its_kinetic_energy": {"N#1": 0.66, "O#3": 0.23, "O#2": 0.1}, "moves_for_a_longest_of_1": {"N#1": "0.71 0.12 0.70", "O#2": "-0.35 -0.04 -0.05", "O#3": "-0.17 -0.06 -0.52"}, "changes_of_bonds_with_those_moves": {"N#1–O#2": -1.08, "N#1–O#3": 1.47}, "direction_of_N#1's_move": "46° from the c axis", "isotopes_in_r²SCAN": [{"change": "¹⁵N in place of ¹⁴N at N#1", "wavenumber_cm⁻¹": 1133, "shift_cm⁻¹": -25.6}, {"change": "¹⁸O in place of ¹⁶O at O#3", "wavenumber_cm⁻¹": 1143, "shift_cm⁻¹": -15.9}], "by_method_cm⁻¹": {"r²SCAN": 1159, "HSE06": 1278, "PBEsol": 1159, "RPBE": 1128}, "methods'_range_as_%_of_their_mean": 12.6}, {"r²SCAN_wavenumber_cm⁻¹": 818, "degeneracy": 1, "lies": "6% above the host's phonon bands, but so near them that the longest longitudinal optical waves, which the cell lacks, may reach it", "shares_of_its_kinetic_energy": {"O#2": 0.42, "O#3": 0.42, "N#1": 0.15}, "moves_for_a_longest_of_1": {"N#1": "0.41 -0.03 -0.49", "O#2": "0.58 0.13 0.81", "O#3": "-0.96 0.02 -0.25"}, "changes_of_bonds_with_those_moves": {"N#1–O#2": 0.2, "N#1–O#3": 0.32}, "isotopes_in_r²SCAN": [{"change": "¹⁵N in place of ¹⁴N at N#1", "wavenumber_cm⁻¹": 814, "shift_cm⁻¹": -4.3}], "by_method_cm⁻¹": {"r²SCAN": 818, "HSE06": 842, "PBEsol": 795, "RPBE": 799}, "methods'_range_as_%_of_their_mean": 5.7}, {"r²SCAN_wavenumber_cm⁻¹": 430, "degeneracy": 1, "lies": "in the gap between the host's phonon bands, from 390 to 452 cm⁻¹", "shares_of_its_kinetic_energy": {"O#3": 0.23, "N#1": 0.22, "O#5": 0.11, "O#2": 0.09, "O#6": 0.08, "O#7": 0.07}, "moves_for_a_longest_of_1": {"N#1": "-0.16 0.96 -0.22", "O#2": "-0.02 -0.36 0.49", "O#3": "0.45 -0.76 -0.36", "Ga#4": "-0.06 0.01 0.09", "O#5": "0.11 0.04 -0.66", "O#6": "-0.04 -0.04 -0.57", "O#7": "-0.04 -0.10 -0.50"}, "direction_of_N#1's_move": "77° from the c axis", "isotopes_in_r²SCAN": [{"change": "¹⁵N in place of ¹⁴N at N#1", "wavenumber_cm⁻¹": 427, "shift_cm⁻¹": -2.9}, {"change": "¹⁸O in place of ¹⁶O at O#3", "wavenumber_cm⁻¹": 425, "shift_cm⁻¹": -4.8}]}], "modes_above_the_bands_on_the_defect's_other_atoms": [{"r²SCAN_wavenumber_cm⁻¹": 802, "atom_with_the_largest_share": "O (47%), 5.0 Å from the nearest light atom, with Sn at 1.97 Å, Sn at 2.02 Å and Sn at 2.09 Å"}, {"r²SCAN_wavenumber_cm⁻¹": 797, "atom_with_the_largest_share": "O (46%), 3.1 Å from the nearest light atom, with Ga at 1.79 Å, Sn at 2.08 Å and Sn at 2.10 Å"}], "light_atoms_in_r²SCAN": [{"atom": "N#1", "neighbours_Å": {"O#2": 1.261, "O#3": 1.272}, "angle_between_them_°": 115, "principal_axes": [{"axis": "0.87 0.08 -0.48", "force_constant_eV/Å²": 49.2, "own_wavenumber_cm⁻¹": 977, "quartiles_cm⁻¹": [280, 1160, 1270]}, {"axis": "0.47 0.09 0.88", "force_constant_eV/Å²": 46.4, "own_wavenumber_cm⁻¹": 950, "quartiles_cm⁻¹": [190, 1160, 1160]}, {"axis": "0.12 -0.99 0.04", "force_constant_eV/Å²": 6.39, "own_wavenumber_cm⁻¹": 352, "quartiles_cm⁻¹": [270, 350, 430]}]}], "bonds_by_method_Å": {"mean from N#1 to O#2 and O#3": {"r²SCAN": 1.266, "HSE06": 1.25, "PBEsol": 1.27, "RPBE": 1.277}}, "host_crystal": {"primitive_cell_Å": ["0.0000 0.0000 3.2007", "4.7596 0.0000 0.0000", "0.0000 4.7596 0.0000"], "supercell_matrices": {"72 sites": [[-3, 0, 0], [1, -2, 0], [0, 1, 2]]}}, "run_times": ["r²SCAN relaxation, force constants and local modes, in VASP, in the small cell (72 atoms): 9,255 s on 16 vCPUs (Intel Xeon).", "HSE06 relaxation and displacements, in VASP, in the small cell (72 atoms): 3,412 s on 32 vCPUs (AMD EPYC).", "PBEsol relaxation and displacements, in VASP, in the small cell (72 atoms): 686 s on 16 vCPUs (AMD EPYC).", "RPBE relaxation and displacements, in VASP, in the small cell (72 atoms): 704 s on 16 vCPUs (AMD EPYC).", "r²SCAN single point at another spin, in VASP, in the small cell (72 atoms): 192 s on 16 vCPUs (Intel Xeon)."]}